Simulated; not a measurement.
{"material": "amorphous Mg₅₉Si₄₁ oxide", "family": "silicate, aluminate and oxynitride glasses", "design": {"Al": 0, "Mg": 59, "Sr": 0, "La": 0, "Y": 0, "Sc": 0, "Ta": 0, "Ti": 0, "nitrogen": 0}, "nominal_atomic_percent": {"Mg": 24.48, "Si": 17.01, "O": 58.51}, "method": "One small cell of this glass, which a learned potential quenched from the melt. r²SCAN in the DFT code relaxed the atoms without spin, in a cell whose volume the potential had set, and HSE06 was run on the result. A gap lies between a cell's highest filled and lowest empty levels at Γ, so tail and defect states count. The formation energy is from the elements' crystals and O₂ and N₂ molecules, with no correction. The quench is many orders of magnitude faster than any real melt's, and the glass has no hydrogen or pores, so a deposited film may be denser or lighter. This composition may crystallise or unmix when it is really melted.", "check_against_measurements": "None of these values has been checked against measurements.", "atoms_in_the_cell": {"Mg": 20, "O": 48, "Si": 14}, "shows_crystalline_order": false, "formation_energy_ev_per_atom": -2.948, "r2scan_gap_ev": 4.698, "hse06_gap_ev": 5.82, "relaxation": {"converged": true, "steps": 5, "energy_change_ev": -0.053, "largest_force_left_ev_per_angstrom": 0.013}, "structure_from_the_learned_potential": {"cubic_cell_side_angstrom": 10.01, "positions_angstrom": {"Mg": [[9.254, 1.625, 9.104], [7.263, 9.358, 9.091], [9.201, 0.977, 5.764], [1.652, 0.498, 8.311], [2.927, 7.231, 0.605], [0.77, 4.029, 4.28], [5.803, 4.401, 1.197], [8.367, 5.93, 2.943], [8.619, 5.123, 5.945], [2.603, 9.124, 6.017], [6.678, 0.044, 4.026], [4.578, 9.517, 0.742], [0.935, 8.423, 3.69], [4.067, 2.038, 2.966], [0.415, 4.499, 0.571], [5.809, 5.379, 5.54], [8.451, 8.921, 2.197], [3.256, 3.681, 5.863], [3.472, 4.982, 8.631], [8.269, 2.755, 3.468]], "O": [[0.398, 9.197, 1.993], [9.498, 6.076, 1.296], [8.875, 4.513, 4.061], [5.175, 3.487, 5.522], [7.123, 3.093, 1.789], [2.514, 5.062, 4.701], [2.644, 9.236, 0.577], [2.657, 6.215, 2.466], [0.019, 2.049, 4.069], [9.989, 3.539, 8.992], [4.64, 7.724, 1.531], [2.588, 2.389, 4.516], [2.395, 3.617, 7.66], [7.818, 5.61, 9.489], [3.268, 0.666, 7.342], [7.075, 4.774, 7.086], [9.871, 7.18, 8.947], [8.04, 9.367, 5.271], [9.333, 7.346, 6.404], [7.303, 6.587, 5.104], [6.534, 5.906, 2.194], [9.198, 7.619, 3.732], [7.94, 8.133, 0.47], [6.599, 8.387, 3.088], [5.808, 1.152, 6.911], [4.77, 6.519, 3.977], [1.309, 8.79, 7.439], [1.289, 3.913, 2.269], [3.539, 7.066, 8.794], [2.491, 7.752, 4.596], [7.576, 1.132, 9.963], [2.14, 1.021, 2.468], [5.32, 1.13, 1.539], [1.25, 0.007, 4.829], [5.14, 1.14, 4.388], [5.389, 4.697, 9.266], [5.316, 9.671, 8.963], [8.876, 9.512, 8.0], [7.79, 0.768, 2.553], [4.55, 8.625, 6.731], [4.042, 3.861, 2.067], [7.476, 2.038, 5.154], [2.391, 5.123, 0.282], [0.846, 0.988, 0.034], [6.149, 7.039, 8.128], [4.298, 5.886, 6.705], [0.36, 1.737, 7.313], [0.249, 4.195, 6.321]], "Si": [[5.891, 2.049, 5.529], [4.589, 7.204, 7.605], [5.644, 7.171, 2.662], [4.742, 0.104, 7.538], [8.753, 6.801, 0.069], [9.849, 8.241, 7.704], [0.775, 3.345, 7.574], [6.908, 1.527, 1.381], [1.477, 1.371, 3.98], [3.117, 6.39, 4.065], [2.651, 4.652, 1.84], [6.591, 5.45, 8.449], [1.458, 0.109, 1.229], [8.347, 7.799, 5.135]]}}, "structure_relaxed_by_dft": {"cubic_cell_side_angstrom": 10.01, "positions_angstrom": {"Mg": [[9.233, 1.611, 9.097], [7.245, 9.338, 9.098], [9.177, 0.989, 5.769], [1.657, 0.514, 8.313], [2.94, 7.226, 0.599], [0.783, 4.016, 4.268], [5.819, 4.409, 1.174], [8.371, 5.936, 2.945], [8.623, 5.104, 5.937], [2.591, 9.091, 6.038], [6.659, 0.015, 4.03], [4.579, 9.508, 0.744], [0.953, 8.398, 3.684], [4.063, 2.055, 2.963], [0.426, 4.524, 0.546], [5.804, 5.399, 5.552], [8.454, 8.927, 2.203], [3.252, 3.674, 5.872], [3.458, 5.008, 8.604], [8.276, 2.743, 3.471]], "O": [[0.402, 9.195, 1.998], [9.496, 6.08, 1.296], [8.89, 4.508, 4.037], [5.173, 3.502, 5.524], [7.11, 3.079, 1.797], [2.526, 5.05, 4.701], [2.648, 9.242, 0.578], [2.637, 6.232, 2.466], [0.022, 2.022, 4.067], [9.978, 3.542, 8.982], [4.664, 7.698, 1.5], [2.58, 2.385, 4.52], [2.382, 3.606, 7.666], [7.797, 5.593, 9.515], [3.264, 0.662, 7.317], [7.076, 4.794, 7.091], [9.837, 7.171, 8.943], [8.023, 9.373, 5.284], [9.341, 7.365, 6.395], [7.325, 6.568, 5.099], [6.554, 5.898, 2.189], [9.196, 7.63, 3.736], [7.925, 8.129, 0.487], [6.599, 8.375, 3.086], [5.812, 1.155, 6.908], [4.771, 6.495, 3.953], [1.305, 8.793, 7.473], [1.294, 3.924, 2.254], [3.542, 7.099, 8.787], [2.513, 7.741, 4.598], [7.562, 1.116, 9.979], [2.156, 1.018, 2.469], [5.316, 1.111, 1.549], [1.266, 9.996, 4.828], [5.17, 1.174, 4.376], [5.368, 4.725, 9.259], [5.305, 9.674, 8.964], [8.857, 9.51, 8.015], [7.782, 0.769, 2.574], [4.562, 8.629, 6.718], [4.044, 3.88, 2.056], [7.491, 2.076, 5.189], [2.397, 5.144, 0.277], [0.835, 0.99, 0.035], [6.171, 7.068, 8.146], [4.318, 5.895, 6.735], [0.351, 1.73, 7.311], [0.252, 4.172, 6.3]], "Si": [[5.903, 2.069, 5.534], [4.613, 7.223, 7.617], [5.655, 7.154, 2.646], [4.742, 0.112, 7.532], [8.728, 6.795, 0.076], [9.837, 8.246, 7.712], [0.764, 3.341, 7.567], [6.899, 1.518, 1.395], [1.482, 1.349, 3.984], [3.128, 6.373, 4.059], [2.653, 4.666, 1.828], [6.582, 5.462, 8.455], [1.459, 0.112, 1.228], [8.346, 7.805, 5.137]]}}, "run_times": ["a learned potential's quench at 7 K/ps in LAMMPS, 4 melts to a run, 4 runs (400 atoms): 3,499 to 4,893 s each on 4 vCPUs (AMD EPYC).", "a learned potential's quench of 6 small cells in LAMMPS (82 atoms): 333 s on 4 vCPUs (AMD EPYC).", "r²SCAN relaxation, 6 runs (82 atoms): 9 to 29 s each on 16 vCPUs (AMD EPYC, Intel Xeon).", "r²SCAN single point, 6 runs (82 atoms): 4 to 10 s each on 16 vCPUs (AMD EPYC, Intel Xeon).", "HSE06 single point, 6 runs (82 atoms): 12 to 24 s each on 16 vCPUs (AMD EPYC, Intel Xeon)."]}